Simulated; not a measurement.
{"formula": "SrSc4Al5", "space_group": "P4/mmm", "property": "plasma frequency and Fermi velocity", "method": {"name": "r²SCAN", "program": "The DFT code and BoltzTraP2 26.3.1", "known_error": "In our tests on 28 metals, its plasma frequencies missed the measured ones by 13% in the median and were mostly too high, most of all in the magnets Fe and FeSn, at 1.7 and 2.6 times the measured."}, "notes": ["BoltzTraP2 interpolated the bands from 1600 irreducible k-points. The sums over the Fermi surface are at 300 K, without spin–orbit coupling. The plasma frequency is Drude's, unscreened. All electrons are taken to have one mean free path λ, which isn't calculated. Correlations that make electrons heavier are left out."], "structure": {"cell": {"a": 3.462, "c": 17.575}, "sites": [["Sr", "1a", 0, 0, 0], ["Sc", "2g", 0, 0, 0.2213], ["Sc", "2g", 0, 0, 0.4073], ["Al", "1d", 0.5, 0.5, 0.5], ["Al", "2h", 0.5, 0.5, 0.1319], ["Al", "2h", 0.5, 0.5, 0.3143]], "relaxed_in": "r²SCAN", "starting_structure": "a guess, made by putting other elements into a known structure and scaling its cell"}, "values": {"plasma_frequency_eV": 3.05, "rms_fermi_velocity_1e5_m_per_s": 4.23, "resistivity_times_mean_free_path_1e-16_ohm_m2": 24.1, "lowest_plasma_frequency_eV": 1.06, "highest_plasma_frequency_eV": 3.66, "resistivity_times_mean_free_path_along_best_axis_1e-16_ohm_m2": 16.9, "resistivity_times_mean_free_path_along_worst_axis_1e-16_ohm_m2": 154}, "ground_state": {"method": "r²SCAN", "program": "dft", "energy_above_hull_meV_per_atom": 65, "magnetic_order": "none"}, "notes_on_the_results": {"notes": ["The plasma frequency is 3.66 eV in the ab plane and 1.06 along c, with a root mean square of 3.05. On their own k-mesh, these sums have 0.42 states per eV and atom at the Fermi level.", "The resistivity times λ is 16.9 × 10⁻¹⁶ Ω m² in the ab plane and 154 along c, with a harmonic mean of 24.1."]}, "run_times": {"this_property": ["r²SCAN single point with band energies (10 atoms, 256 k-points, bands at 56 k-points): 14 s on 4 vCPUs (AMD EPYC).", "r²SCAN single point with band energies, 8 runs (10 atoms, 256 k-points): from 6 s (bands at 120 k-points) to 26 s (bands at 1,600 k-points) on 16 vCPUs (AMD EPYC), summing to 1.7 min.", "BoltzTraP2, band interpolation and Boltzmann transport, 5 runs (10 atoms, 9 bands): from 4 s (56 irreducible k-points) to 24 s (1,600 irreducible k-points) on 4 vCPUs (AMD EPYC), summing to 47 s.", "Together these used 32 vCPU-minutes."]}}